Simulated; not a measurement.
{"formula": "RaY2Si3O10", "space_group": "P2_1/m", "property": "orbital make-up of the electronic states", "method": {"name": "r²SCAN, with Löwdin's projections of the states", "program": "our DFT code", "known_error": "In our tests on 61 crystals, our DFT code and VASP agreed within 0.05 eV on a centre and 1 point on a share nine times in ten, but another choice of orbitals often changes a share by 10 to 60% of itself, and typically moves a centre by 0.1 eV, or by 0.3 for an early metal's d and 0.7 for a metal's p."}, "notes": ["Our DFT code projects the states on free atoms' orbitals, made orthogonal by Löwdin's method, and our own script averages over energy, so counts and shares are approximate.", "A shell's centre is the mean energy of the middle 80% of its filled states, over all its element's atoms, and its marks are the means around their 10% and 90% points. Its count includes its share of the bonds, so a formally empty shell has one too.", "What a shell has below the lowest energy that is counted, as in the 2s bands of N, O and F, is left out, so its count can be short.", "Energies are from the valence-band top, and states are counted down to −12 eV. A shell may have gaps between its marks, so its centre is a mean and needn't be a level. Weight in a distant band can pull a mark far out, and the centre too.", "The shares of the highest filled and the lowest empty state are means over any states that are degenerate with them. Those within 0.3 eV can differ, since a flatter band nearby can outweigh that state.", "The empty d shell of Ra is projected on for the shares, and not for the counts.", "The d shells of Ra and Y are wide enough to take in part of the neighbours' states, so their weight in the filled states can be too high.", "The values leave out spin–orbit coupling.", "The remaining notes are on the crystal's structure and ground state.", "Nearly all the compounds of Ra from which the hull is built are copies of like elements' compounds, so a missing competing phase is likelier than usual.", "The gap in r²SCAN is typically 20 to 30% too narrow, by our tests."], "caution": "Some of these results are doubtful; see the notes after them.", "structure": {"cell": {"a": 5.417, "b": 12.349, "c": 6.899, "beta": 106.95}, "sites": [["Ra", "2e", 0.2397, 0.25, 0.4702], ["Y", "4f", 0.1531, 0.5995, 0.1845], ["Si", "2e", 0.4223, 0.25, 0.0047], ["Si", "4f", 0.3063, 0.5619, 0.7186], ["O", "2e", 0.1272, 0.25, 0.8601], ["O", "2e", 0.6334, 0.25, 0.8812], ["O", "4f", 0.0982, 0.5518, 0.8497], ["O", "4f", 0.1723, 0.6212, 0.5054], ["O", "4f", 0.4384, 0.0525, 0.7006], ["O", "4f", 0.4561, 0.1439, 0.1527]], "relaxed_in": "r²SCAN", "starting_structure": "a guess, made by putting other elements into another crystal's structure, with its cell estimated from like compounds, by learned potentials and a fit to DFT's volumes"}, "values": {"filled_shells": {"Y 4d": {"electrons_per_atom": 1.1, "centre_eV": -2.78, "lower_mark_eV": -5.0, "upper_mark_eV": -0.9}, "Si 3p": {"electrons_per_atom": 0.9, "centre_eV": -3.99, "lower_mark_eV": -6.6, "upper_mark_eV": -1.9}, "O 2p": {"electrons_per_atom": 5.1, "centre_eV": -2.28, "lower_mark_eV": -5.2, "upper_mark_eV": -0.5}}, "shares_within_0.3_eV_of_the_valence_band_top_percent": {"O 2p": 95, "Y 4d": 2, "Ra 6d": 1, "the rest": 2}, "shares_within_0.3_eV_of_the_conduction_band_bottom_percent": {"Ra 6d": 4, "O 2p": 3, "Y 4d": 2, "Si 3p": 1, "the rest": 90}, "shares_of_the_highest_filled_state_percent": {"O 2p": 96, "Y 4d": 1, "Ra 6d": 1, "the rest": 2}, "shares_of_the_lowest_empty_state_percent": {"Ra 6d": 3, "Y 4d": 1, "Si 3p": 1, "O 2p": 1, "the rest": 94}}, "ground_state": {"method": "r²SCAN", "program": "our DFT code", "energy_above_hull_meV_per_atom": 0, "magnetic_order": "none"}, "notes_on_the_results": {"notes": ["The rest of the states lies in shells that aren't named, such as most elements' outer s, or in no orbital, as between the atoms. At the conduction-band bottom it is so large that the named shells are a poor description. Most metals' empty p shells aren't projected on, so their neighbours' counts and shares take in part of that weight."]}, "run_times": {"this_property": ["Our DFT code, r²SCAN single point with density of states, 2 runs (32 atoms, 60 k-points, 495-point k-mesh for the density of states): 1.8 to 2.1 min each on 16 vCPUs (Intel Xeon).", "Of these, the runs added for the analysis of the shells (methods run: r²SCAN) used 34 vCPU-minutes.", "Of these, the runs added for the analysis of the band edges (methods run: r²SCAN) used 29 vCPU-minutes.", "A calculation may also rest on runs that weren't added for it."]}}